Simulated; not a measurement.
{"material": "amorphous Si₁₇Se₆₈.₁Te₁₄.₉", "family": "chalcogenide glasses", "design": {"Ge": 0, "As": 0, "Sb": 0, "Si": 17, "Ga": 0, "chalcogens": {"Se": 82, "Te": 18}}, "nominal_atomic_percent": {"Si": 17, "Se": 68.06, "Te": 14.94}, "method": "One small cell of this glass, which a learned potential quenched from the melt. r²SCAN-D3 in the DFT code relaxed the atoms without spin, in a cell whose volume the potential had set, and HSE06 was run on the result. A gap lies between a cell's highest filled and lowest empty levels at Γ. The gap without tail states leaves about four orbitals per hundred atoms out of each band. The formation energy is from the elements' crystals, with no correction. The quench is many orders of magnitude faster than any real melt's, and the glass has no hydrogen or pores, so a deposited film may be denser or lighter. This composition may crystallise or unmix when it is really melted. In tests r²SCAN-D3 lowered the potential's resting cells by 20 to 75 meV/atom, so the potential's structures are approximate.", "check_against_measurements": "None of these values has been checked against measurements.", "atoms_in_the_cell": {"Se": 55, "Si": 14, "Te": 12}, "shows_crystalline_order": false, "formation_energy_ev_per_atom": -0.172, "r2scan_gap_ev": 1.262, "r2scan_gap_without_tail_states_ev": 1.654, "hse06_gap_ev": 1.815, "hse06_gap_without_tail_states_ev": 2.215, "relaxation": {"converged": true, "steps": 27, "energy_change_ev": -3.388, "largest_force_left_ev_per_angstrom": 0.049}, "structure_from_the_learned_potential": {"cubic_cell_side_angstrom": 13.868, "positions_angstrom": {"Se": [[10.593, 8.672, 11.887], [6.729, 7.412, 1.697], [6.536, 1.328, 5.847], [9.963, 0.169, 7.05], [10.692, 10.799, 4.206], [1.147, 0.969, 10.648], [11.054, 0.063, 10.609], [6.751, 9.064, 8.829], [11.238, 0.744, 3.325], [9.773, 5.463, 1.911], [4.653, 9.768, 3.785], [12.194, 7.262, 4.366], [8.667, 7.734, 4.835], [0.661, 7.993, 11.538], [7.164, 7.165, 12.087], [7.45, 0.589, 9.482], [5.894, 3.886, 10.687], [1.48, 8.226, 5.388], [13.012, 4.068, 2.785], [13.373, 13.459, 7.573], [5.476, 10.812, 12.662], [3.303, 13.355, 7.875], [3.429, 10.299, 7.556], [5.296, 6.191, 5.034], [0.131, 3.261, 8.532], [6.92, 11.786, 6.706], [10.402, 3.996, 5.343], [9.196, 7.057, 10.839], [11.782, 12.025, 0.748], [1.627, 10.208, 0.298], [3.415, 8.053, 6.745], [3.025, 7.127, 2.196], [4.744, 4.562, 0.234], [5.962, 5.457, 8.924], [3.843, 8.121, 10.598], [9.209, 0.911, 0.029], [1.033, 11.305, 10.136], [12.61, 1.582, 13.675], [1.064, 4.824, 13.627], [0.535, 0.714, 5.722], [12.194, 9.019, 8.479], [8.044, 11.638, 1.591], [3.479, 1.861, 7.915], [3.959, 4.463, 11.862], [6.853, 4.59, 4.077], [13.846, 5.884, 1.552], [6.658, 3.236, 0.194], [1.923, 4.147, 5.468], [1.062, 10.451, 2.585], [10.94, 10.175, 10.1], [10.07, 3.327, 8.978], [10.337, 8.737, 1.416], [13.533, 9.223, 13.298], [4.953, 11.806, 10.569], [2.41, 1.475, 0.288]], "Si": [[1.511, 2.421, 6.902], [1.293, 13.273, 8.981], [10.455, 8.59, 3.693], [8.055, 6.294, 3.166], [11.152, 0.34, 1.078], [9.644, 1.08, 9.111], [10.755, 1.544, 12.332], [2.537, 8.952, 3.484], [7.701, 13.856, 7.29], [5.958, 7.395, 10.164], [10.19, 10.934, 1.981], [5.027, 7.577, 3.21], [11.263, 5.266, 3.657], [4.703, 9.853, 9.401]], "Te": [[13.691, 5.505, 7.294], [4.477, 13.862, 0.252], [9.25, 2.382, 3.656], [1.302, 12.767, 12.223], [5.85, 13.011, 4.668], [1.692, 1.134, 2.751], [7.971, 11.064, 12.963], [3.506, 2.89, 3.814], [11.476, 6.581, 8.643], [10.035, 3.802, 11.499], [13.495, 5.674, 11.685], [6.093, 1.414, 1.969]]}}, "structure_relaxed_by_dft": {"cubic_cell_side_angstrom": 13.868, "positions_angstrom": {"Se": [[10.185, 9.559, 11.345], [6.695, 7.245, 1.512], [6.614, 1.744, 6.562], [9.823, 13.511, 7.157], [10.895, 10.553, 3.973], [1.212, 1.43, 11.193], [11.119, 13.617, 10.78], [6.594, 9.051, 9.063], [11.079, 0.375, 3.337], [9.717, 5.185, 1.7], [4.824, 9.845, 3.744], [12.398, 7.071, 3.595], [8.837, 7.643, 4.538], [0.303, 7.754, 11.499], [7.603, 6.759, 12.003], [7.463, 13.796, 9.708], [6.349, 3.531, 10.058], [1.501, 8.77, 5.339], [13.071, 3.574, 2.833], [13.303, 0.617, 8.116], [5.735, 9.92, 13.104], [3.153, 13.844, 8.221], [2.889, 9.934, 8.396], [5.56, 6.544, 5.061], [0.571, 4.456, 8.502], [6.442, 12.064, 6.307], [10.607, 3.892, 5.175], [9.736, 7.254, 11.133], [11.646, 12.018, 0.555], [1.755, 10.21, 0.086], [3.087, 8.037, 6.893], [3.113, 7.288, 2.132], [4.897, 4.556, 13.293], [6.525, 5.397, 8.577], [4.135, 7.241, 10.813], [9.099, 0.874, 13.866], [0.914, 11.828, 10.372], [12.452, 1.632, 13.756], [1.005, 4.389, 13.44], [0.361, 1.413, 6.081], [12.181, 9.305, 8.287], [8.004, 11.739, 1.973], [3.372, 2.324, 8.207], [4.351, 3.467, 11.225], [6.795, 4.694, 4.172], [0.879, 4.895, 1.857], [6.775, 3.408, 0.135], [2.334, 4.475, 5.339], [1.185, 10.529, 2.376], [10.229, 10.245, 9.092], [10.008, 2.738, 8.836], [10.172, 8.726, 1.047], [13.61, 9.545, 12.886], [4.271, 10.936, 11.548], [2.431, 1.398, 0.677]], "Si": [[1.599, 3.11, 6.996], [1.226, 0.004, 9.427], [10.562, 8.407, 3.284], [8.09, 6.165, 2.979], [11.033, 0.294, 1.073], [9.618, 0.524, 9.233], [10.717, 1.405, 12.298], [2.682, 9.138, 3.394], [7.528, 13.683, 7.391], [6.316, 7.047, 10.125], [10.135, 10.865, 1.824], [5.14, 7.671, 3.1], [11.373, 5.026, 3.307], [4.483, 9.312, 9.919]], "Te": [[13.293, 5.838, 6.608], [4.542, 13.82, 0.144], [9.268, 2.05, 4.027], [1.439, 13.13, 12.631], [5.14, 0.249, 5.081], [2.059, 0.925, 3.151], [7.416, 11.91, 13.37], [3.854, 2.923, 3.825], [11.211, 6.899, 7.905], [9.847, 3.504, 11.259], [13.006, 5.664, 12.308], [6.064, 1.562, 1.853]]}}, "run_times": ["a learned potential's quench at 0.5 K/ps in LAMMPS, 4 melts to a run, 4 runs (400 to 401 atoms): 5,250 to 6,535 s each on 4 vCPUs (AMD EPYC).", "a learned potential's quench of 6 small cells in LAMMPS (81 atoms): 289 s on 4 vCPUs (AMD EPYC).", "r²SCAN-D3 relaxation, 6 runs (79 to 81 atoms): 166 to 1,282 s each on 16 vCPUs (AMD EPYC, Intel Xeon).", "r²SCAN-D3 single point, 6 runs (79 to 81 atoms): 9 to 15 s each on 16 vCPUs (AMD EPYC).", "HSE06 single point, 6 runs (79 to 81 atoms): 33 to 86 s each on 16 vCPUs (AMD EPYC, Intel Xeon)."]}